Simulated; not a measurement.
{"property": "local vibrational modes of a defect", "host": "Hf₀.₅Zr₀.₅O₂ in hafnia's polar orthorhombic form, with Hf and Zr in alternate (001) planes", "formula": "HfZrO4", "defect": "S on a site of O", "symbol": "S_O", "charge": "0", "space_group_of_the_host": "Pc", "series": ["Local modes of an atom on a site of O in Hf₀.₅Zr₀.₅O₂ in hafnia's polar orthorhombic form, with Hf and Zr in alternate (001) planes", "Local modes of S_O in Hf₀.₅Zr₀.₅O₂ in hafnia's polar orthorhombic form, with Hf and Zr in alternate (001) planes, by charge", "Local modes of S_O(0) across hosts"], "method": "Every value is calculated by DFT, and not measured, in the plane-wave PAW program VASP 6.6.1, and is in the meta-GGA r²SCAN unless it's under another method's name. The cell has 96 sites, on the lattice of r²SCAN in our DFT code, with one mean-value k-point, a cutoff of 500 eV and the PAW files Hf_sv_GW, O_GW_new, S_GW and Zr_sv_GW. Each run began with a rough one in PBEsol. The form and spin that it starts from were the lowest at this charge in HSE06, in a search of many sites, shapes and spins in our DFT code, in which this charge is stable for some Fermi levels. That leaves out states whose carrier spreads into the host's bands. Such a search misses a lower form in about 4% of cases. r²SCAN relaxed that start, and moved the light atom (S#1) by ±0.02 Å along three axes. The other force constants began as the perfect supercell's in r²SCAN, with guessed springs for new bonds. Those that a local mode needs were then calculated, by further moves along it, until at least 95% of it lay along calculated moves. That analysis is by our own code. To compare methods, the screened hybrid HSE06 and the GGAs PBEsol and RPBE were each set to relax the defect in that cell, and to move one light atom there along its stiffest axis. All keep that one lattice. Each method's own would change its values. There is no dispersion term, spin–orbit coupling, temperature or zero-point expansion of the lattice.", "lab_check": "For modes of heavier atoms, r²SCAN passed a check against 45 measured lines in semiconductors, with none in an oxide. It found no mode for one. Its harmonic values of the rest were 2.0% off on average and 9% at worst, and its changes between defects in one host were 8% off, with the right sign in 269 of the 270 that were over 3%. HSE06 was about 2% off, and PBEsol and RPBE 3 to 4% too low. Over both H and heavier atoms, 45 isotope shifts were 4.6% off. Most of the measured lines were read in abstracts, reviews and tables, and no mode in a gap of the host's bands was among them.", "known_error": "In 95 defects in oxides, nitrides and other crystals with wide gaps, a cell of about twice this size changed local modes by 0.5% on average and 2.6% at most, but for one that relaxed otherwise. A 2×2×2 k-mesh changed those of about 120 defects by 0.2% on average and 3% at most. Harder PAW files at 950 eV changed 115 defects' modes by 0.5% on average and 7% at most. Moving every atom changed three defects' by at most 0.2%. A mode near a band's edge can count as local in one cell and not in another, and one can be missed if it's weakly localised, above all in a gap, or if it lies mostly on a displaced neighbour. Under 1,000 cm⁻¹ HSE06's values, which come from its forces, are now and then rough. ", "definitions": "A local mode here lies outside the perfect crystal's phonon bands (over 1% above their top, or in a gap and 2.5% clear of them), and has at least 30% of its kinetic energy on the light atoms and their neighbours. The defect's other atoms may have modes of their own, which are given apart, and only where they were calculated and lie over 2% above the bands. The point group is that of the atoms within about 3 Å of the defect, to 0.05 Å. Modes that it makes degenerate are given as one, at their mean, since the cell's shape and its k-points can split them, and can lower the point group too. Wavenumbers are harmonic unless they're called anharmonic, and are for each element's commonest isotope. Whether a mode shows in infrared absorption or Raman scattering isn't calculated. A light atom's force constants and own wavenumbers are with every other atom held, along its three principal axes, and aren't lines of a spectrum. Its quartiles are those of the wavenumbers among which its kinetic energy along that axis is shared once all atoms move. Inside the host's bands these are rough, since they rest mostly on the perfect crystal's force constants, and are no sharp lines. A small v is a vacancy.", "structure_in_r²SCAN": {"shape": "One S lies 0.41 Å from a 3-fold site of O, with 2 Hf at 2.35 to 2.40 Å, 2 Zr at 2.50 to 2.98 Å and 7 O at 2.61 to 2.99 Å.", "point_group": "C1", "atoms_Å": {"S#1": "0.000 0.000 0.000", "Hf#2": "0.788 2.160 0.480", "Hf#3": "-2.149 -0.979 0.429", "Zr#4": "0.370 -0.936 -2.293", "O#5": "-0.940 -2.257 -0.908", "O#6": "2.520 0.979 -0.235", "O#7": "1.772 -1.872 -0.942", "O#8": "-1.581 0.051 2.343", "O#9": "1.163 1.005 2.392", "Zr#10": "0.285 -0.804 2.853"}, "largest_force_left_eV/Å": 0.009}, "electrons_in_r²SCAN": {"net_spin_μB": 0, "least_gap_within_one_spin_at_the_k_point_eV": 3.8, "energies_of_other_net_spins_above_it_unrelaxed_eV": {"2 μB": 4.01}}, "top_of_the_host's_phonon_bands_in_r²SCAN": "784 cm⁻¹, from the force constants of a perfect cell of 144 sites. Those lack the long-range field of the longest longitudinal optical waves, which may lie higher, or in a gap. Without that field a gap among the optical bands can also close, and a mode in it then isn't listed.", "local_modes": "In r²SCAN none was found about S#1, whose motion is shared among the host's own modes, or only weakly localised.", "light_atoms_in_r²SCAN": [{"atom": "S#1", "neighbours_Å": {"Hf#2": 2.349, "Hf#3": 2.4, "Zr#4": 2.505, "O#5": 2.608, "O#6": 2.714, "O#7": 2.744, "O#8": 2.827, "O#9": 2.843, "Zr#10": 2.978}, "principal_axes": [{"axis": "-0.56 -0.81 -0.17", "force_constant_eV/Å²": 30.6, "own_wavenumber_cm⁻¹": 510, "quartiles_cm⁻¹": [460, 530, 550]}, {"axis": "0.63 -0.29 -0.72", "force_constant_eV/Å²": 16.3, "own_wavenumber_cm⁻¹": 372, "quartiles_cm⁻¹": [330, 360, 410]}, {"axis": "-0.53 0.51 -0.68", "force_constant_eV/Å²": 6.07, "own_wavenumber_cm⁻¹": 227, "quartiles_cm⁻¹": [160, 180, 240]}]}], "own_wavenumber_of_S#1_along_its_stiffest_axis": {"by_method_cm⁻¹": {"r²SCAN": 510, "HSE06": 507, "PBEsol": 492, "RPBE": 500}, "methods'_range_as_%_of_their_mean": 3.7}, "bonds_by_method_Å": {"mean from S#1 to Hf#2 and Hf#3": {"r²SCAN": 2.374, "HSE06": 2.375, "PBEsol": 2.38, "RPBE": 2.379}}, "host_crystal": {"primitive_cell_Å": ["0.0000 5.0511 0.0000", "-0.0077 0.0000 5.0781", "5.2654 0.0000 -0.0080"], "supercell_matrices": {"96 sites": [[0, 0, 2], [1, 2, 0], [-2, 0, 1]]}}, "run_times": ["r²SCAN relaxation, force constants and local modes, in VASP, in the small cell (96 atoms): 1,845 s on 16 vCPUs (Intel Xeon).", "HSE06 relaxation and displacements, in VASP, in the small cell (96 atoms): 5,781 s on 32 vCPUs (AMD EPYC).", "PBEsol relaxation and displacements, in VASP, in the small cell (96 atoms): 1,029 s on 16 vCPUs (Intel Xeon).", "RPBE relaxation and displacements, in VASP, in the small cell (96 atoms): 638 s on 16 vCPUs (AMD EPYC).", "r²SCAN single point at another spin, in VASP, in the small cell (96 atoms): 370 s on 16 vCPUs (AMD EPYC)."]}